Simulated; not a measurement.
{"formula": "Na2Ag(CO3)2", "space_group": "P2_1/c", "property": "magnetic ground state among collinear orders", "method": {"name": "r²SCAN", "program": "dft", "known_error": "On insulators without a U in our tests, it told rightly whether a magnet has a net moment or is an antiferromagnet in 124 of 135, missed measured ordered moments by 0.4 μB on average, and gave an order to 9 of 22 that really have none. Its competing phases and elements may have used any of our builds. Put on one zero, their energies agreed within 0.13 meV per atom in nine of ten, but about one magnetic run in fifty ended in another state."}, "notes": ["The moments are spins alone, and a site's is that within a sphere whose radius is about 0.4 of its atom's shortest bond.", "A label such as O1 counts that element's sites, in the structure's order."], "caution": "Some of these results are doubtful; see the notes after them.", "values": {"magnetic_order": "antiferromagnetic", "kind_of_order_is_decided_in_this_method": false, "net_moment_μB_per_formula_unit": 0.0, "site_moments_μB": {"Ag": [0.44, -0.44], "O1": [0.1, -0.1], "O2": [0.08, -0.08]}, "list_of_orders": [{"order": "the ground state's order (spins opposed in none of the Ag–Ag pairs at 5.22 Å, all at 5.77 Å and none at 6.31 Å)", "energy_meV_per_magnetic_atom": -0.9}, {"order": "parallel spins", "energy_meV_per_magnetic_atom": 0}, {"order": "spins opposed in half of the Ag–Ag pairs at 5.22 Å, none at 5.77 Å and all at 6.31 Å", "energy_meV_per_magnetic_atom": 1.6}, {"order": "spins opposed in half of the Ag–Ag pairs at 5.22 Å, all at 5.77 Å and none at 6.31 Å", "energy_meV_per_magnetic_atom": 1.8}, {"order": "spins opposed in all of the Ag–Ag pairs at 5.22 Å, none at 5.77 Å and none at 6.31 Å", "energy_meV_per_magnetic_atom": 4.5}]}, "structure": {"cell": {"a": 5.769, "b": 8.32, "c": 6.314, "beta": 114.29}, "sites": [["Na", "4e", 0.3592, 0.0872, 0.6914], ["Ag", "2a", 0, 0, 0], ["C", "4e", 0.2104, 0.7267, 0.8822], ["O", "4e", 0.0086, 0.2403, 0.1164], ["O", "4e", 0.252, 0.577, 0.8488], ["O", "4e", 0.3779, 0.6669, 0.4143]], "relaxed_in": "r²SCAN", "starting_structure": "a guess, made by putting other elements into another crystal's structure, and relaxing or resizing it with learned potentials"}, "ground_state": {"method": "r²SCAN", "program": "dft", "energy_above_hull_meV_per_atom": 0}, "notes_on_the_results": {"notes": ["By their coarse meshes of k-points, the list's energies can be several meV off.", "The magnetic order is undecided, since the lowest states are too close to rank with confidence. One of them has a net moment of 1.0 μB per formula unit, and the values are for another. Spins are parallel out to 5.22 Å, and opposed in all of the Ag–Ag pairs at 5.77 Å and in none at 6.31 Å. The spins form alternating (100) layers, 5.3 Å apart.", "This is the lowest state found from nine collinear starts. The list's distances and energies, per Ag, are from rougher runs with fewer k-points, on the structure relaxed from parallel spins. With the full k-points, and relaxed only where that promised a gain, this state lies 0.9 meV per Ag below parallel spins. Relaxing this order promised next to no gain, so its structure is the one to which the parallel start relaxed. The gap depends on the order: in r²SCAN and on the same k-points, another state, with a net moment of 1.0 μB per formula unit, has a gap that is 0.11 eV narrower. The list leaves out further states, from +1.9 up.", "Without a U, the gap in r²SCAN of a compound with moments on an open d shell can be several times too narrow."]}}